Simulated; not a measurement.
{"material": "Pm-3n Nb₃Sn(110) on F-43m TaRuSb(110)", "family": "metals on semiconductors and insulators", "design": {"substrate": "TaRuSb", "film": "Nb3Sn", "fit": 1}, "method": "One abrupt interface between two stoichiometric slabs in vacuum, at 0 K, with the film strained to the substrate. Indices are on the axes of each space group's standard setting. Each crystal was relaxed beforehand in r²SCAN+rVV10 in VASP. The learned potential PET-MAD ranked its faces and endings, and with D3 chose the arrangement, and but for magnetic metals and some other magnets set the film's thinning and inner displacements and each slab's far face, which DFT holds as they are. r²SCAN+rVV10 in our DFT code (PAW, 480 eV, dipole correction) relaxed up to 6 Å on each side of the interface, and the same atoms of each slab alone, for up to three pairs of endings. The values are those of the pair with the highest work of separation less the cost of its two cuts, which is the potential's less what the bare slabs gain in DFT. Band edges are those of the unstrained bulk crystals in HSE06, plus any spin–orbit shift from r²SCAN in VASP, lined up by the atoms' potentials in each slab's middle, and followed to the interface along any field there.", "check_against_measurements": {"summary": "The barriers were compared with published measurements on 249 pairs, whatever face was measured and with a pair's two barriers related by its measured gap, and were 0.45 eV off for electrons and 0.53 for holes (root mean square), with the largest misses on wide gaps. Their differences between two substrates under one metal beat predicting none, though for electrons only narrowly without the gaps of over 5 eV, but those between two metals on one substrate didn't: they were 0.44 eV off against 0.38, though 70% of those measured at 0.2 eV or more had the right sign. The works were compared with those of 62 pairs, mostly from liquid drops on ceramics or glass and then raised by 28% (the median by which the solid metals' calculated surface energies exceed their liquids' measured surface tensions), and were 0.76 J/m² too high on average, most of all on nitrides, SiC and diamond, and their differences were worse than predicting none (1.04 against 0.54 J/m²). The dipole is unchecked. Where two metals' barriers were calculated to differ by 0.65 eV or more, the measured difference was typically a third of that, so a ranking of metals is the calculation's, and may not hold in real contacts. The 25 electron barriers that were calculated at 0.6 eV or less, with 1.5 eV or more for holes, were 0.5 eV too low on average. About a fifth of the library was added after this comparison: most of its magnets, ordered alloys and semimetals, every crystal of over 24 atoms, and those with Pr, Nd or a noble gas. Eleven electron barriers with those metals, seven of them Cr's, were then 0.77 eV off, or 0.43 without Cr on BN, which was 2.2 eV too low. Three more were stopped unfinished.", "properties": {"electron barrier": {"bar": "missed, with an error in a change of substrate of 0.63 eV, against a bar of 0.40 and 1.31 for predicting no change", "least_change_taken_as_resolved": "0.65 eV"}, "hole barrier": {"bar": "missed, with an error in a change of substrate of 0.80 eV, against a bar of 0.40 and 1.71 for predicting no change", "least_change_taken_as_resolved": "0.8 eV"}}, "failed": {"a barrier's change between two metals on one substrate": "an error of 0.44 eV, against a bar of 0.40 and 0.38 for predicting no change", "work of separation": "an error in a change of 1.04 J/m², against a bar of 0.45 and 0.54 for predicting no change"}}, "known_limit": "Against measurements of liquid metals on crystals with a gap, this method's works of separation did worse than predicting no change. They are those of ideal, clean faces, and can be many times the measured ones, above all on diamond, SiC and nitrides. Our DFT code often warns that a k-mesh, which is shifted off Γ, lacks the crystal's symmetry. For 107 bulk crystals with that warning, the HSE06 gaps were within 0.1 eV of VASP's. Its effect on the slabs is untested.", "warnings": ["Nothing tests how far the two crystals would react in time, or whether this interface could be grown. Other faces, endings or oxygen contents can give very different values."], "caution": "Some of these results are doubtful; see the notes after them.", "substrate": {"formula": "TaRuSb", "space_group": "F-43m", "lattice_lengths_A": [6.141, 6.141, 6.141], "face": "(110)", "cells_in_the_ending": 1, "outer_planes_before_relaxing": "TaRuSb, TaRuSb at 2.2 Å", "on_the_relaxed_bare_face": "each element's outermost atom lies at a depth of 0.0 Å for Sb, 0.4 Å for Ru and 0.4 Å for Ta", "hse06_gap_eV": 1.25, "r2scan_rvv10_gap_without_spin_orbit_coupling_eV": 0.86, "spin_orbit_coupling_included": true, "bare_ionisation_energy_eV": 4.77, "bare_electron_affinity_eV": 3.52}, "film": {"formula": "Nb3Sn", "space_group": "Pm-3n", "lattice_lengths_A": [5.291, 5.291, 5.291], "face": "(110)", "cells_in_the_ending": 1, "outer_planes_before_relaxing": "Nb₂, Nb₂ at 0.9 Å, Nb₂ at 1.9 Å, Sn₂ at 2.8 Å", "on_the_relaxed_bare_face": "each element's outermost atom lies at a depth of 0.0 Å for Nb and 2.7 Å for Sn", "note": "The lattice lengths are the unstrained crystal's, and the bare levels the strained film's.", "bare_work_function_eV": 3.72}, "fit": "2 cells of Nb₃Sn(110) on 3 of TaRuSb(110), with [1-10] along [1-1-2], in 80.0 Å² and 163 atoms; the film is strained by +0.5% and +0.5% in the plane and −0.4% along its normal", "values": {"electron_barrier_eV": 0.6, "hole_barrier_eV": 0.65, "work_of_separation_J_per_m2": 3.94, "shortest_distance_across_A": 2.55, "interface_dipole_eV": -0.4}, "standard_errors": {}, "definitions": {"electron_barrier_eV": "The substrate's conduction edge less the Fermi level.", "hole_barrier_eV": "The Fermi level less the substrate's valence edge.", "work_of_separation_J_per_m2": "The energy to part the interface into two relaxed slabs, with the film still strained.", "shortest_distance_across_A": "The shortest distance between an atom of the substrate and one of the film.", "interface_dipole_eV": "How far joining raises the film's levels against the substrate's, from where a common vacuum level puts them."}, "search": ["the learned potential PET-MAD, with D3's dispersion, relaxed 32 placings of 3 pairs of endings, and has a work of separation of 4.13 J/m² for this one", "TaRuSb ends, before relaxing and in one cell of its face, in TaRuSb, TaRuSb at 2.2 Å", "Nb₃Sn ends, before relaxing and in one cell of its face, in Nb₂, Nb₂ at 0.9 Å, Nb₂ at 1.9 Å, Sn₂ at 2.8 Å"], "other_endings": ["in the same DFT with Nb₃Sn ending in Sn, Nb₂ at 0.9 Å, Nb₂ at 1.9 Å, Nb₂ at 2.8 Å (the cut goes through a plane of Sn₂, and leaves it partly filled, with Sn), which ranks 1.15 J/m² behind: electron barrier 0.54 eV, hole barrier 0.71 eV, dipole +0.46 eV and work of separation 2.82 J/m², with a bare work function of 4.53 eV for Nb₃Sn and Sn–Ru nearest across (its joined cell's furthest atom, of Sn, moved 0.61 Å; less sure, for a field in a slab and states deep in a bare slab's gap)", "in the same DFT with Nb₃Sn ending in Sn₂, Nb₂ at 0.9 Å, Nb₂ at 1.9 Å, Nb₂ at 2.8 Å, which ranks 1.41 J/m² behind: electron barrier 0.62 eV, hole barrier 0.63 eV, dipole +0.51 eV and work of separation 2.54 J/m², with a bare work function of 4.65 eV for Nb₃Sn and Sn–Ru nearest across (its joined cell's furthest atom, of Sn, moved 0.49 Å; less sure, for states deep in a bare slab's gap)"], "bonding": "shortest distance across 2.55 Å (Nb–Ru, the film's atom first); contacts within 1.17 times their covalent radii and 0.7 Å of both atoms' shortest: Nb–Ru 10.0 per nm² at 2.55–3.14 Å, Nb–Sb 13.8 per nm² at 2.71–3.19 Å, Nb–Ta 13.8 per nm² at 2.72–3.49 Å", "structure": {"cell_A": [[4.342, 6.141, 0.0], [-8.684, 6.141, 0.0], [0.0, 0.0, 50.4]], "symbols": "Ta Ru Sb Ta Ru Sb Ta Ru Sb Ta Ru Sb Ta Ru Sb Ta Ru Sb Ta Ru Sb Ta Ru Sb Ta Ru Sb Ta Ru Sb Ta Ru Sb Ta Ru Sb Ta Ru Sb Ta Ru Sb Ta Ru Sb Ta Ru Sb Ta Ru Sb Ta Ru Sb Ta Ru Sb Ta Ru Sb Ta Ru Sb Ta Ru Sb Ta Ru Sb Ta Ru Sb Ta Ru Sb Ta Ru Sb Ta Ru Sb Ta Ru Sb Ta Ru Sb Ta Ru Sb Ta Ru Sb Ta Ru Sb Ta Ru Sb Sn Sn Nb Nb Nb Nb Nb Nb Sn Sn Nb Nb Nb Nb Nb Nb Sn Sn Nb Nb Nb Nb Nb Nb Sn Sn Nb Nb Nb Nb Nb Nb Sn Sn Nb Nb Nb Nb Nb Nb Sn Sn Nb Nb Nb Nb Nb Nb Sn Sn Nb Nb Nb Nb Nb Nb Sn Sn Nb Nb Nb Nb Nb Nb", "substrate_atoms": 99, "positions_from_the_learned_potential_A": [[-4.34, 6.14, 6.86], [-6.51, 4.65, 6.86], [-4.34, 9.11, 6.54], [-2.17, 9.23, 8.83], [-4.34, 7.64, 8.9], [-2.17, 6.16, 8.95], [-4.34, 6.13, 11.09], [-6.51, 4.61, 11.07], [-4.34, 9.21, 11.04], [-2.17, 9.21, 13.22], [-4.34, 7.68, 13.22], [-2.17, 6.14, 13.22], [-4.34, 6.14, 15.39], [-6.51, 4.61, 15.39], [-4.34, 9.21, 15.39], [-2.17, 9.21, 17.57], [-4.34, 7.68, 17.57], [-2.17, 6.14, 17.57], [-4.34, 6.14, 19.74], [-2.17, 10.75, 19.74], [-4.34, 9.21, 19.74], [-2.17, 9.21, 21.91], [-4.34, 7.68, 21.91], [-2.17, 6.14, 21.91], [-4.34, 6.16, 24.09], [-2.18, 10.75, 24.09], [-4.36, 9.21, 24.08], [-2.23, 9.21, 26.21], [-4.33, 7.68, 26.26], [-2.13, 6.16, 26.22], [-4.14, 6.1, 28.57], [-2.16, 10.72, 28.46], [-4.46, 9.03, 28.6], [-4.34, 12.28, 6.86], [2.18, 4.65, 6.86], [0.0, 2.97, 6.54], [2.17, 3.09, 8.83], [-0.0, 1.5, 8.9], [-6.51, 6.16, 8.95], [-4.34, 12.27, 11.09], [2.17, 4.61, 11.07], [0.0, 3.07, 11.04], [2.17, 3.07, 13.22], [0.0, 1.54, 13.22], [-6.51, 6.14, 13.22], [-8.68, 6.14, 15.39], [2.17, 4.61, 15.39], [0.0, 3.07, 15.39], [2.17, 3.07, 17.57], [0.0, 1.54, 17.57], [-6.51, 6.14, 17.57], [0.0, 0.0, 19.74], [2.17, 4.61, 19.74], [0.0, 3.07, 19.74], [-6.51, 9.21, 21.91], [0.0, 1.54, 21.91], [-6.51, 6.14, 21.91], [4.34, 6.13, 24.09], [2.17, 4.58, 24.07], [0.02, 3.07, 24.05], [2.13, 3.05, 26.26], [-0.0, 1.49, 26.19], [-6.44, 6.13, 26.28], [-4.45, 11.86, 28.04], [1.81, 4.53, 28.43], [-0.12, 2.43, 28.81], [0.0, 6.14, 6.86], [-2.17, 4.65, 6.86], [0.0, 9.11, 6.54], [-2.17, 3.09, 8.83], [-0.0, 7.64, 8.9], [2.17, 6.16, 8.95], [0.0, 6.13, 11.09], [-2.17, 4.61, 11.07], [0.0, 9.21, 11.04], [-2.17, 3.07, 13.22], [0.0, 7.68, 13.22], [2.17, 6.14, 13.22], [0.0, 6.14, 15.39], [-2.17, 4.61, 15.39], [-4.34, 3.07, 15.39], [-2.17, 3.07, 17.57], [0.0, 7.68, 17.57], [2.17, 6.14, 17.57], [0.0, 6.14, 19.74], [-2.17, 4.61, 19.74], [0.0, 9.21, 19.74], [-2.17, 3.07, 21.91], [0.0, 7.68, 21.91], [2.17, 6.14, 21.91], [0.0, 6.15, 24.04], [-2.15, 4.6, 24.07], [-4.34, 3.12, 24.02], [-2.06, 3.07, 26.17], [-0.01, 7.71, 26.08], [2.03, 6.12, 26.22], [-0.07, 6.49, 28.62], [-1.9, 4.69, 28.38], [-4.26, 3.29, 27.97], [-4.39, 9.89, 43.86], [-0.01, 2.27, 43.85], [1.65, 4.63, 42.95], [-6.05, 7.55, 42.95], [-4.37, 12.22, 42.02], [2.14, 7.61, 42.01], [0.56, 3.08, 41.12], [-4.96, 9.09, 41.11], [-6.55, 6.84, 40.15], [2.15, 5.32, 40.15], [-0.57, 1.48, 39.28], [-3.83, 10.68, 39.28], [-6.55, 9.15, 38.32], [-0.03, 4.54, 38.32], [2.69, 6.08, 37.38], [-7.09, 6.08, 37.38], [-4.37, 9.92, 36.46], [-0.03, 2.24, 36.46], [1.6, 4.54, 35.53], [-6.0, 7.62, 35.53], [-4.34, 12.22, 34.6], [2.14, 7.6, 34.62], [0.52, 3.04, 33.66], [-4.86, 9.2, 33.61], [-6.53, 6.87, 32.81], [2.19, 5.3, 32.79], [-0.51, 1.56, 31.84], [-3.73, 10.75, 31.53], [2.17, 3.13, 30.82], [-0.06, 4.58, 30.87], [2.59, 6.26, 30.11], [-6.99, 6.56, 30.01], [-0.05, 6.82, 43.86], [-4.36, 5.34, 43.85], [-2.69, 7.7, 42.95], [-1.71, 4.48, 42.95], [-0.03, 9.15, 42.02], [-2.2, 10.68, 42.01], [-3.79, 6.15, 41.12], [-0.62, 6.02, 41.11], [-2.21, 3.77, 40.15], [-2.19, 8.39, 40.15], [-4.91, 4.55, 39.28], [0.51, 7.61, 39.28], [-2.2, 6.08, 38.32], [-4.37, 7.61, 38.32], [-1.66, 9.15, 37.38], [-2.74, 3.01, 37.38], [-0.03, 6.85, 36.46], [-4.37, 5.31, 36.46], [-2.74, 7.61, 35.53], [-1.66, 4.55, 35.53], [-0.06, 9.14, 34.62], [-2.2, 10.68, 34.57], [-3.88, 6.04, 33.65], [-0.58, 6.06, 33.66], [-2.25, 3.77, 32.82], [-2.21, 8.38, 32.8], [-5.01, 4.51, 31.58], [0.47, 7.55, 31.78], [-2.25, 6.0, 30.94], [-4.36, 7.56, 31.0], [-1.7, 8.63, 29.99], [-2.72, 2.94, 30.16]], "relaxed_positions_A": [[-4.34, 6.14, 6.86], [-6.51, 4.65, 6.86], [-4.34, 9.11, 6.54], [-2.17, 9.23, 8.83], [-4.34, 7.64, 8.9], [-2.17, 6.16, 8.95], [-4.34, 6.13, 11.09], [-6.51, 4.61, 11.07], [-4.34, 9.21, 11.04], [-2.17, 9.21, 13.22], [-4.34, 7.68, 13.22], [-2.17, 6.14, 13.22], [-4.34, 6.14, 15.39], [-6.51, 4.61, 15.39], [-4.34, 9.21, 15.39], [-2.17, 9.21, 17.57], [-4.34, 7.68, 17.57], [-2.17, 6.14, 17.57], [-4.34, 6.14, 19.74], [-2.17, 10.75, 19.74], [-4.34, 9.21, 19.74], [-2.17, 9.21, 21.91], [-4.34, 7.68, 21.91], [-2.17, 6.14, 21.91], [-4.34, 6.15, 24.1], [-2.18, 10.75, 24.09], [-4.35, 9.2, 24.08], [-2.23, 9.21, 26.24], [-4.33, 7.7, 26.28], [-2.13, 6.16, 26.25], [-4.2, 6.13, 28.6], [-2.19, 10.75, 28.47], [-4.48, 9.06, 28.62], [-4.34, 12.28, 6.86], [2.18, 4.65, 6.86], [0.0, 2.97, 6.54], [2.17, 3.09, 8.83], [-0.0, 1.5, 8.9], [-6.51, 6.16, 8.95], [-4.34, 12.27, 11.09], [2.17, 4.61, 11.07], [0.0, 3.07, 11.04], [2.17, 3.07, 13.22], [0.0, 1.54, 13.22], [-6.51, 6.14, 13.22], [-8.68, 6.14, 15.39], [2.17, 4.61, 15.39], [0.0, 3.07, 15.39], [2.17, 3.07, 17.57], [0.0, 1.54, 17.57], [-6.51, 6.14, 17.57], [0.0, 0.0, 19.74], [2.17, 4.61, 19.74], [0.0, 3.07, 19.74], [-6.51, 9.21, 21.91], [0.0, 1.54, 21.91], [-6.51, 6.14, 21.91], [4.34, 6.14, 24.09], [2.18, 4.59, 24.09], [0.02, 3.07, 24.06], [2.14, 3.07, 26.27], [0.0, 1.5, 26.2], [-6.44, 6.14, 26.28], [-4.45, 11.89, 28.07], [1.87, 4.53, 28.47], [-0.15, 2.44, 28.85], [0.0, 6.14, 6.86], [-2.17, 4.65, 6.86], [0.0, 9.11, 6.54], [-2.17, 3.09, 8.83], [-0.0, 7.64, 8.9], [2.17, 6.16, 8.95], [0.0, 6.13, 11.09], [-2.17, 4.61, 11.07], [0.0, 9.21, 11.04], [-2.17, 3.07, 13.22], [0.0, 7.68, 13.22], [2.17, 6.14, 13.22], [0.0, 6.14, 15.39], [-2.17, 4.61, 15.39], [-4.34, 3.07, 15.39], [-2.17, 3.07, 17.57], [0.0, 7.68, 17.57], [2.17, 6.14, 17.57], [0.0, 6.14, 19.74], [-2.17, 4.61, 19.74], [0.0, 9.21, 19.74], [-2.17, 3.07, 21.91], [0.0, 7.68, 21.91], [2.17, 6.14, 21.91], [-0.0, 6.15, 24.06], [-2.15, 4.6, 24.08], [-4.34, 3.11, 24.04], [-2.05, 3.1, 26.22], [0.0, 7.71, 26.12], [2.05, 6.12, 26.24], [-0.04, 6.43, 28.67], [-1.91, 4.71, 28.43], [-4.28, 3.27, 28.01], [-4.39, 9.9, 43.92], [-0.01, 2.28, 43.92], [1.66, 4.63, 43.01], [-6.05, 7.56, 43.01], [-4.37, 12.23, 42.08], [2.14, 7.62, 42.08], [0.56, 3.08, 41.18], [-4.96, 9.1, 41.18], [-6.55, 6.84, 40.21], [2.15, 5.33, 40.21], [-0.57, 1.49, 39.35], [-3.83, 10.69, 39.35], [-6.54, 9.15, 38.38], [-0.03, 4.55, 38.38], [2.69, 6.09, 37.45], [-7.08, 6.08, 37.45], [-4.37, 9.92, 36.52], [-0.03, 2.25, 36.52], [1.6, 4.55, 35.6], [-6.0, 7.62, 35.59], [-4.35, 12.23, 34.7], [2.14, 7.61, 34.7], [0.47, 3.06, 33.72], [-4.87, 9.21, 33.7], [-6.54, 6.9, 32.87], [2.18, 5.32, 32.85], [-0.54, 1.56, 31.89], [-3.73, 10.76, 31.64], [2.14, 3.15, 30.89], [-0.07, 4.59, 30.95], [2.61, 6.28, 30.18], [-6.93, 6.57, 30.07], [-0.04, 6.83, 43.92], [-4.35, 5.35, 43.92], [-2.69, 7.7, 43.01], [-1.71, 4.49, 43.01], [-0.03, 9.16, 42.08], [-2.2, 10.69, 42.08], [-3.78, 6.15, 41.18], [-0.61, 6.03, 41.18], [-2.21, 3.77, 40.21], [-2.19, 8.4, 40.21], [-4.91, 4.56, 39.35], [0.51, 7.62, 39.35], [-2.2, 6.08, 38.38], [-4.37, 7.62, 38.38], [-1.65, 9.16, 37.45], [-2.74, 3.01, 37.45], [-0.03, 6.85, 36.52], [-4.37, 5.32, 36.52], [-2.74, 7.62, 35.6], [-1.65, 4.55, 35.59], [-0.06, 9.15, 34.72], [-2.21, 10.7, 34.63], [-3.87, 6.06, 33.72], [-0.59, 6.09, 33.74], [-2.28, 3.78, 32.89], [-2.2, 8.39, 32.86], [-5.03, 4.56, 31.6], [0.46, 7.53, 31.78], [-2.26, 6.0, 31.01], [-4.36, 7.58, 31.04], [-1.71, 8.68, 30.07], [-2.74, 3.01, 30.22]], "largest_force_eV_per_A": 0.075}, "notes_on_the_results": {"warnings": ["Alone, the slab of TaRuSb has states deep in its gap, as a face that isn't fully reconstructed does. Its bare levels, the dipole and the work may therefore be far from a real surface's, and so may the line-up where the crystals hardly bond."]}, "run_times": ["structure search with the learned potential PET-MAD and D3 (163 atoms): 304 s on 16 vCPUs (AMD EPYC).", "r²SCAN+rVV10 potentials and edges of a bulk crystal in our DFT code (3 atoms): 5 s on 16 vCPUs (AMD EPYC).", "HSE06 band edges of a bulk crystal in our DFT code (3 atoms): 8 s on 16 vCPUs (AMD EPYC).", "r²SCAN+rVV10 relaxation of a slab in our DFT code, 7 runs (64 to 163 atoms): 79 to 1,140 s each on 16 vCPUs (Intel Xeon).", "r²SCAN+rVV10 single point of a slab in our DFT code, 3 runs (163 atoms): 251 to 270 s each on 60 vCPUs (Intel Xeon).", "r²SCAN+rVV10 single point of a slab in our DFT code, 4 runs (64 to 99 atoms): 83 to 254 s each on 16 vCPUs (Intel Xeon)."]}